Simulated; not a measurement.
{"material": "P2₁3 PtAl(100) on P2/c ZnWO₄(010)", "family": "metals on semiconductors and insulators", "design": {"substrate": "ZnWO4", "film": "PtAl", "fit": 1}, "method": "One abrupt interface between two stoichiometric slabs in vacuum, at 0 K, with the film strained to the substrate. Indices are on the axes of each space group's standard setting. Each crystal was relaxed beforehand in r²SCAN+rVV10 in VASP. The learned potential PET-MAD ranked its faces and endings, and with D3 chose the arrangement, and but for magnetic metals and some other magnets set the film's thinning and inner displacements and each slab's far face, which DFT holds as they are. r²SCAN+rVV10 in our DFT code (PAW, 480 eV, dipole correction) relaxed up to 6 Å on each side of the interface, and the same atoms of each slab alone, for up to three pairs of endings. The values are those of the pair with the highest work of separation less the cost of its two cuts, which is the potential's less what the bare slabs gain in DFT. Band edges are those of the unstrained bulk crystals in HSE06, plus any spin–orbit shift from r²SCAN in VASP, lined up by the atoms' potentials in each slab's middle, and followed to the interface along any field there.", "check_against_measurements": {"summary": "The barriers were compared with published measurements on 249 pairs, whatever face was measured and with a pair's two barriers related by its measured gap, and were 0.45 eV off for electrons and 0.53 for holes (root mean square), with the largest misses on wide gaps. Their differences between two substrates under one metal beat predicting none, though for electrons only narrowly without the gaps of over 5 eV, but those between two metals on one substrate didn't: they were 0.44 eV off against 0.38, though 70% of those measured at 0.2 eV or more had the right sign. The works were compared with those of 62 pairs, mostly from liquid drops on ceramics or glass and then raised by 28% (the median by which the solid metals' calculated surface energies exceed their liquids' measured surface tensions), and were 0.76 J/m² too high on average, most of all on nitrides, SiC and diamond, and their differences were worse than predicting none (1.04 against 0.54 J/m²). The dipole is unchecked. Where two metals' barriers were calculated to differ by 0.65 eV or more, the measured difference was typically a third of that, so a ranking of metals is the calculation's, and may not hold in real contacts. The 25 electron barriers that were calculated at 0.6 eV or less, with 1.5 eV or more for holes, were 0.5 eV too low on average. About a fifth of the library was added after this comparison: most of its magnets, ordered alloys and semimetals, every crystal of over 24 atoms, and those with Pr, Nd or a noble gas. Eleven electron barriers with those metals, seven of them Cr's, were then 0.77 eV off, or 0.43 without Cr on BN, which was 2.2 eV too low. Three more were stopped unfinished.", "properties": {"electron barrier": {"bar": "missed, with an error in a change of substrate of 0.63 eV, against a bar of 0.40 and 1.31 for predicting no change", "least_change_taken_as_resolved": "0.65 eV"}, "hole barrier": {"bar": "missed, with an error in a change of substrate of 0.80 eV, against a bar of 0.40 and 1.71 for predicting no change", "least_change_taken_as_resolved": "0.8 eV"}}, "failed": {"a barrier's change between two metals on one substrate": "an error of 0.44 eV, against a bar of 0.40 and 0.38 for predicting no change", "work of separation": "an error in a change of 1.04 J/m², against a bar of 0.45 and 0.54 for predicting no change"}}, "known_limit": "Against measurements of liquid metals on crystals with a gap, this method's works of separation did worse than predicting no change. They are those of ideal, clean faces, and can be many times the measured ones, above all on diamond, SiC and nitrides.", "warnings": ["Nothing tests how far the two crystals would react in time, or whether this interface could be grown. Other faces, endings or oxygen contents can give very different values."], "caution": "Some of these results are doubtful; see the notes after them.", "substrate": {"formula": "ZnWO4", "space_group": "P2/c", "lattice_lengths_A": [4.661, 5.689, 4.908], "face": "(010)", "cells_in_the_ending": 1, "outer_planes_before_relaxing": "O₂, Zn at 0.3 Å, W at 1.1 Å, O₂ at 1.6 Å", "on_the_relaxed_bare_face": "each element's outermost atom lies at a depth of 0.0 Å for O, 0.5 Å for Zn and 1.1 Å for W", "hse06_gap_eV": 4.35, "r2scan_rvv10_gap_without_spin_orbit_coupling_eV": 3.26, "spin_orbit_coupling_included": true, "bare_ionisation_energy_eV": 8.18, "bare_electron_affinity_eV": 3.83}, "film": {"formula": "PtAl", "space_group": "P2_13", "lattice_lengths_A": [4.869, 4.869, 4.869], "face": "(100)", "cells_in_the_ending": 1, "outer_planes_before_relaxing": "PtAl, PtAl at 0.9 Å, PtAl at 2.4 Å", "on_the_relaxed_bare_face": "each element's outermost atom lies at a depth of 0.0 Å for Al and 0.0 Å for Pt", "note": "The lattice lengths are the unstrained crystal's, and the bare levels the strained film's.", "bare_work_function_eV": 4.49}, "fit": "1 cell of PtAl(100) on 1 of ZnWO₄(010), with [001] along [100], in 22.9 Å² and 68 atoms; the film is strained by +0.8% and −4.3% in the plane and +2.0% along its normal", "values": {"electron_barrier_eV": 0.34, "hole_barrier_eV": 4.01, "work_of_separation_J_per_m2": 1.39, "shortest_distance_across_A": 1.86, "interface_dipole_eV": 0.32}, "standard_errors": {"electron_barrier_eV": 0.2, "hole_barrier_eV": 0.2, "interface_dipole_eV": 0.2}, "definitions": {"electron_barrier_eV": "The substrate's conduction edge less the Fermi level.", "hole_barrier_eV": "The Fermi level less the substrate's valence edge.", "work_of_separation_J_per_m2": "The energy to part the interface into two relaxed slabs, with the film still strained.", "shortest_distance_across_A": "The shortest distance between an atom of the substrate and one of the film.", "interface_dipole_eV": "How far joining raises the film's levels against the substrate's, from where a common vacuum level puts them.", "standard_errors": "Rough allowances for tied endings, a field in a slab, charge in r²SCAN's bands or a semimetal's gap on the k-mesh. They aren't statistical, and leave out the method's own error."}, "search": ["the learned potential PET-MAD, with D3's dispersion, relaxed 32 placings, and has a work of separation of 1.57 J/m² for this one", "ZnWO₄ ends, before relaxing and in one cell of its face, in O₂, Zn at 0.3 Å, W at 1.1 Å, O₂ at 1.6 Å", "PtAl ends, before relaxing and in one cell of its face, in PtAl, PtAl at 0.9 Å, PtAl at 2.4 Å", "PtAl is chiral, and the search may have laid it in either hand"], "other_endings": [], "bonding": "shortest distance across 1.86 Å (Al–O, the film's atom first); contacts within 1.17 times their covalent radii and 0.7 Å of both atoms' shortest: Al–O 4.4 per nm² at 1.86 Å, Pt–Zn 4.4 per nm² at 2.58 Å", "structure": {"cell_A": [[4.661, 0.0, 0.0], [0.041, 4.908, 0.0], [0.0, 0.0, 48.0]], "symbols": "O O Zn W O O O O W Zn O O O O Zn W O O O O W Zn O O O O Zn W O O O O W Zn O O O O Zn W O O O O W Zn O O Pt Al Al Pt Pt Al Al Pt Pt Al Al Pt Pt Al Al Pt Pt Al Al Pt", "substrate_atoms": 48, "positions_from_the_learned_potential_A": [[1.23, 4.59, 6.88], [3.48, 2.78, 6.88], [4.67, 1.24, 7.42], [2.36, 3.69, 7.93], [1.31, 2.19, 8.45], [3.36, 0.28, 8.45], [3.37, 2.75, 9.63], [1.35, 4.62, 9.63], [2.34, 1.23, 10.1], [4.69, 3.68, 10.85], [3.53, 0.47, 11.2], [1.15, 1.98, 11.2], [1.17, 4.43, 12.58], [3.55, 2.93, 12.58], [0.01, 1.23, 12.89], [2.36, 3.68, 13.69], [1.33, 2.14, 14.13], [3.35, 0.32, 14.13], [3.37, 2.77, 15.33], [1.35, 4.59, 15.33], [2.34, 1.23, 15.77], [4.69, 3.68, 16.56], [3.53, 0.48, 16.88], [1.15, 1.98, 16.88], [1.17, 4.43, 18.26], [3.55, 2.93, 18.26], [0.01, 1.23, 18.58], [2.36, 3.68, 19.38], [1.33, 2.14, 19.82], [3.35, 0.32, 19.82], [3.37, 2.77, 21.01], [1.35, 4.59, 21.01], [2.34, 1.23, 21.45], [4.69, 3.68, 22.25], [3.53, 0.48, 22.57], [1.15, 1.98, 22.57], [1.18, 4.43, 23.96], [3.56, 2.93, 24.0], [0.02, 1.23, 24.2], [2.34, 3.68, 25.07], [1.35, 2.14, 25.53], [3.37, 0.33, 25.49], [3.42, 2.76, 26.76], [1.39, 4.58, 26.72], [2.45, 1.19, 27.11], [0.12, 3.65, 27.93], [3.56, 0.39, 28.2], [1.26, 1.92, 28.34], [3.33, 1.95, 41.07], [2.5, 4.44, 41.12], [1.02, 1.92, 40.25], [0.17, 4.38, 40.2], [2.48, 3.49, 38.62], [3.36, 1.03, 38.71], [0.15, 3.51, 37.71], [1.03, 1.05, 37.72], [3.37, 1.97, 36.2], [2.51, 4.42, 36.21], [1.04, 1.96, 35.23], [0.17, 4.43, 35.26], [2.49, 3.51, 33.74], [3.37, 1.05, 33.74], [0.16, 3.47, 32.75], [1.05, 1.04, 32.8], [3.36, 1.93, 31.27], [2.49, 4.35, 31.22], [1.04, 2.0, 30.16], [0.18, 4.43, 30.42]], "relaxed_positions_A": [[1.23, 4.59, 6.88], [3.48, 2.78, 6.88], [4.67, 1.24, 7.42], [2.36, 3.69, 7.93], [1.31, 2.19, 8.45], [3.36, 0.28, 8.45], [3.37, 2.75, 9.63], [1.35, 4.62, 9.63], [2.34, 1.23, 10.1], [4.69, 3.68, 10.85], [3.53, 0.47, 11.2], [1.15, 1.98, 11.2], [1.17, 4.43, 12.58], [3.55, 2.93, 12.58], [0.01, 1.23, 12.89], [2.36, 3.68, 13.69], [1.33, 2.14, 14.13], [3.35, 0.32, 14.13], [3.37, 2.77, 15.33], [1.35, 4.59, 15.33], [2.34, 1.23, 15.77], [4.69, 3.68, 16.56], [3.53, 0.48, 16.88], [1.15, 1.98, 16.88], [1.17, 4.43, 18.26], [3.55, 2.93, 18.26], [0.01, 1.23, 18.58], [2.36, 3.68, 19.38], [1.33, 2.14, 19.82], [3.35, 0.32, 19.82], [3.37, 2.77, 21.01], [1.35, 4.59, 21.01], [2.34, 1.23, 21.45], [4.69, 3.68, 22.25], [3.53, 0.48, 22.57], [1.15, 1.98, 22.57], [1.17, 4.43, 23.95], [3.55, 2.92, 23.97], [0.03, 1.23, 24.27], [2.35, 3.68, 25.07], [1.34, 2.14, 25.52], [3.35, 0.32, 25.47], [3.41, 2.78, 26.73], [1.37, 4.57, 26.71], [2.42, 1.2, 27.12], [0.1, 3.64, 27.96], [3.58, 0.44, 28.17], [1.27, 1.9, 28.37], [3.33, 1.93, 41.08], [2.51, 4.42, 41.13], [1.03, 1.9, 40.26], [0.18, 4.36, 40.21], [2.49, 3.47, 38.63], [3.36, 1.01, 38.72], [0.16, 3.49, 37.72], [1.03, 1.03, 37.73], [3.38, 1.94, 36.21], [2.51, 4.4, 36.22], [1.04, 1.94, 35.24], [0.17, 4.41, 35.28], [2.48, 3.51, 33.74], [3.37, 1.05, 33.73], [0.16, 3.51, 32.78], [1.05, 1.07, 32.78], [3.38, 1.95, 31.3], [2.48, 4.37, 31.22], [1.07, 2.04, 30.21], [0.17, 4.45, 30.42]], "largest_force_eV_per_A": 0.018}, "notes_on_the_results": {"warnings": ["The Fermi level has reached r²SCAN's own conduction band, whose carriers hold it back, so the barriers are less sure. The edges are read just behind the relaxed atoms."]}, "run_times": ["structure search with the learned potential PET-MAD and D3 (68 atoms): 147 s on 16 vCPUs (AMD EPYC).", "r²SCAN+rVV10 potentials and edges of a bulk crystal in our DFT code (12 atoms): 11 s on 16 vCPUs (Intel Xeon).", "HSE06 band edges of a bulk crystal in our DFT code (12 atoms): 9 s on 16 vCPUs (AMD EPYC).", "r²SCAN+rVV10 relaxation of a slab in our DFT code, 3 runs (20 to 68 atoms): 32 to 139 s each on 16 vCPUs (AMD EPYC, Intel Xeon).", "r²SCAN+rVV10 single point of a slab in our DFT code, 3 runs (20 to 68 atoms): 13 to 157 s each on 16 vCPUs (AMD EPYC, Intel Xeon)."]}